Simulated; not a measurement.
{"formula": "Fr2HgCl2F2", "space_group": "I4/mmm", "property": "Bader charges", "method": {"name": "r²SCAN+rVV10, with Bader's analysis of the density", "program": "our DFT code", "known_error": "In our tests on over 100 crystals, our DFT code's and VASP's mean charges of an element differed by 0.01 e in the median, and by about 0.3 e at most, in perchlorates, where our DFT code's match a calculation with all the electrons."}, "notes": ["A Bader charge is not an oxidation state: in a salt it's usually smaller, and in an alloy it also counts how the atoms share the space.", "Our own script averages the atoms' charges, and gives any maximum of the density on a bond between two like atoms of a non-metal or metalloid to those atoms.", "The values leave out spin–orbit coupling.", "The remaining notes are on the crystal's structure and ground state.", "Nearly all the compounds of Fr from which the hull is built are copies of like elements' compounds, so a missing competing phase is likelier than usual.", "The gap of a halide in r²SCAN+rVV10 is typically 25 to 35% too narrow, by our tests."], "structure": {"cell": {"a": 4.946, "c": 16.038}, "sites": [["Fr", "4e", 0, 0, 0.3775], ["Hg", "2a", 0, 0, 0], ["Cl", "4e", 0, 0, 0.1546], ["F", "4c", 0, 0.5, 0]], "relaxed_in": "r²SCAN+rVV10", "starting_structure": "a guess, made by putting other elements into another crystal's structure, with its cell estimated from like compounds, by learned potentials and a fit to DFT's volumes"}, "values": {"mean_charges_e": {"Fr": 0.9, "Hg": 1.08, "Cl": -0.64, "F": -0.8}, "mean_basin_volumes_Å3": {"Fr": 38.7, "Hg": 18.8, "Cl": 32.9, "F": 15.0}}, "ground_state": {"method": "r²SCAN+rVV10", "program": "our DFT code", "energy_above_hull_meV_per_atom": 0, "magnetic_order": "none"}, "notes_on_the_results": {"notes": ["The basins leave out 2% of the cell, where the density is under 0.001 electrons per bohr³."]}, "run_times": {"this_property": ["Our DFT code, r²SCAN+rVV10 single point with Bader charges (7 atoms, 243 k-points): 21 s on 4 vCPUs (AMD EPYC)."]}}